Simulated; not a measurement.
{"formula": "Y5Ir4Si14", "space_group": "P2_1/c", "property": "orbital make-up of the electronic states", "method": {"name": "r²SCAN, with Löwdin's projections of the states", "program": "our DFT code", "known_error": "In our tests on 61 crystals, our DFT code and VASP agreed within 0.05 eV on a centre and 1 point on a share nine times in ten, but another choice of orbitals often changes a share by 10 to 60% of itself, and typically moves a centre by 0.1 eV, or by 0.3 for an early metal's d and 0.7 for a metal's p."}, "notes": ["Our DFT code projects the states on free atoms' orbitals, made orthogonal by Löwdin's method, and our own script averages over energy, so counts and shares are approximate.", "A shell's centre is the mean energy of the middle 80% of its filled states, over all its element's atoms, and its marks are the means around their 10% and 90% points. Its count includes its share of the bonds, so a formally empty shell has one too.", "Energies are from the Fermi level, and states are counted down to −12 eV, or −17 for Y 4d and Si 3p. A shell may have gaps between its marks, so its centre is a mean and needn't be a level. Weight in a distant band can pull a mark far out, and the centre too.", "Densities of states are of both spins, and are converged to about 5%, except beside narrow peaks and in dips. Those at the Fermi level are averaged over about 0.1 eV, so beside a steep edge they take in its tail.", "The rest of the states lies in shells that aren't named, such as most elements' outer s, or in no orbital, as between the atoms. Most metals' empty p shells aren't projected on, so their neighbours' counts and shares take in part of that weight.", "The d shell of Y is wide enough to take in part of the neighbours' states, so its weight in the filled states and at the Fermi level can be too high.", "These states are calculated without spin–orbit coupling, which would split Ir 5d."], "structure": {"cell": {"a": 12.699, "b": 8.013, "c": 7.932, "beta": 98.79}, "sites": [["Y", "2a", 0, 0, 0], ["Y", "4e", 0.369, 0.2503, 0.3408], ["Y", "4e", 0.3693, 0.7488, 0.8434], ["Ir", "4e", 0.0002, 0.6276, 0.8709], ["Ir", "4e", 0.2485, 0.5003, 0.5608], ["Si", "4e", -0.0011, 0.166, 0.3343], ["Si", "4e", 0.1817, 0.2169, 0.5494], ["Si", "4e", 0.182, 0.7165, 0.0404], ["Si", "4e", 0.1825, 0.0044, 0.7601], ["Si", "4e", 0.1823, 0.5041, 0.8291], ["Si", "4e", 0.4441, 0.4992, 0.6105], ["Si", "4e", 0.4442, 0.0002, 0.6132]], "relaxed_in": "r²SCAN", "starting_structure": "a guess, made by putting other elements into another crystal's structure, and relaxing or resizing it with learned potentials"}, "values": {"filled_shells": {"Y 4d": {"electrons_per_atom": 2.2, "centre_eV": -3.07, "lower_mark_eV": -8.3, "upper_mark_eV": -0.5}, "Ir 5d": {"electrons_per_atom": 8.1, "centre_eV": -4.12, "lower_mark_eV": -6.7, "upper_mark_eV": -1.9}, "Si 3p": {"electrons_per_atom": 2.8, "centre_eV": -4.06, "lower_mark_eV": -8.6, "upper_mark_eV": -1.3}}, "states_at_the_fermi_level_per_eV_per_atom": 0.34, "mean_states_per_eV_per_atom_in_ranges_from_the_fermi_level": {"−1.5 to 0 eV": 0.32, "−0.3 to 0 eV": 0.27, "0 to 0.3 eV": 0.25, "0 to 1.5 eV": 0.28}, "shares_at_the_fermi_level_percent": {"Si 3p": 36, "Y 4d": 31, "Ir 5d": 24, "the rest": 9}, "states_at_the_fermi_level_per_eV_per_atom_of_its_element": {"Y 4d": 0.48, "Ir 5d": 0.47, "Si 3p": 0.2}}, "ground_state": {"method": "r²SCAN", "program": "our DFT code", "energy_above_hull_meV_per_atom": 0, "magnetic_order": "none"}, "notes_on_the_results": {"notes": ["Within 1.5 eV of the Fermi level the density of states, per eV and atom and averaged over about 0.1 eV, is highest (0.47) at the lower end of that range. Within 1.5 eV of the Fermi level it is lowest (0.18) at +0.90 eV."]}, "run_times": {"this_property": ["Our DFT code, r²SCAN single point with density of states (46 atoms, 75 k-points, 432-point k-mesh for the density of states): 2.9 min on 16 vCPUs (AMD EPYC)."]}}